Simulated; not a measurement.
{"series": "Paramagnetic pairs with an interstitial N in 4H-SiC, at the charge +2", "what_changes": "its partner (a small v is a vacancy)", "about": "These values are gathered from the members' own records, and the series may have further members that aren't given here. A pair of members is compared in the methods that have both. The methods disagree on it if two put it in opposite orders, each by more than any stated margin, and it's otherwise too close to tell if one is within that margin. Signs are counted likewise. A percentage is null where the mean size is within the margin. Agreement between methods doesn't show that they're right.", "quantities": [{"quantity": "the principal hyperfine coupling of ¹³C, for the shell and along the axis where it's largest in HSE06, in MHz", "methods_and_checks": ["These are calculated by DFT in VASP, in HSE06, a dielectric-dependent PBE0, r²SCAN and PBEsol, all at HSE06's static structure, with no spin–orbit coupling. Even in the hybrids, a small isotropic part can be off by tens of per cent or more for that reason, as each record's tests on radicals show. Each cell has one k-point. For the same spin density a coupling goes as 1/S. Against measured couplings, HSE06's median error in size was 7% for nuclei other than transition-metal guests' own, which passed our check, and 39% for those, which missed it: d³ and d⁵ ions were too small, and the d⁷ and d⁸ ions of Co, Ni and Cu too large."], "members": [{"member": "O_i, S = 1/2", "HSE06": -26.0, "DD-PBE0": -24.7, "PBEsol": -19.3}, {"member": "Ti_Si, S = 1/2", "note": "on the quasi-cubic site of Si", "HSE06": -51.9, "DD-PBE0": -47.6, "r²SCAN": -44.9, "PBEsol": -35.2}]}, {"quantity": "the principal hyperfine coupling of ²⁹Si, for the shell and along the axis where it's largest in HSE06, in MHz", "methods_and_checks": ["These are calculated by DFT in VASP, in HSE06, a dielectric-dependent PBE0, r²SCAN and PBEsol, all at HSE06's static structure, with no spin–orbit coupling. Even in the hybrids, a small isotropic part can be off by tens of per cent or more for that reason, as each record's tests on radicals show. Each cell has one k-point. For the same spin density a coupling goes as 1/S. Against measured couplings, HSE06's median error in size was 7% for nuclei other than transition-metal guests' own, which passed our check, and 39% for those, which missed it: d³ and d⁵ ions were too small, and the d⁷ and d⁸ ions of Co, Ni and Cu too large."], "members": [{"member": "O_i, S = 1/2", "HSE06": -68.5, "DD-PBE0": -68.5, "r²SCAN": -72.9, "PBEsol": -69.0}, {"member": "Ti_Si, S = 1/2", "note": "on the quasi-cubic site of Si", "HSE06": -85.9, "DD-PBE0": -86.1, "r²SCAN": -96.4, "PBEsol": -87.8}], "agreement": {"margin": 1.0, "all methods": {"on_each_member's_sign": {"agree": 2, "disagree": 0}, "on_each_pair's_order": {"agree": 1, "disagree": 0}}, "DD-PBE0 against HSE06": {"on_each_member's_sign": {"agree": 2, "disagree": 0}, "on_each_pair's_order": {"agree": 1, "disagree": 0}, "mean_difference": -0.1, "mean_absolute_difference_as_percent_of_the_mean_size": 0.1, "mean_absolute_difference_in_changes_between_members_as_percent_of_their_mean_size": 1.1}, "r²SCAN against HSE06": {"on_each_member's_sign": {"agree": 2, "disagree": 0}, "on_each_pair's_order": {"agree": 1, "disagree": 0}, "mean_difference": -7.45, "mean_absolute_difference_as_percent_of_the_mean_size": 9.7, "mean_absolute_difference_in_changes_between_members_as_percent_of_their_mean_size": 35.1}, "PBEsol against HSE06": {"on_each_member's_sign": {"agree": 2, "disagree": 0}, "on_each_pair's_order": {"agree": 1, "disagree": 0}, "mean_difference": -1.2, "mean_absolute_difference_as_percent_of_the_mean_size": 1.6, "mean_absolute_difference_in_changes_between_members_as_percent_of_their_mean_size": 8.0}}}]}